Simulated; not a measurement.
{"property": "local vibrational modes of a defect", "host": "germanium", "formula": "Ge", "defect": "C on a site of Ge paired with a vacancy of Ge", "symbol": "C_Ge–v_Ge", "charge": "-1", "method": "Plane-wave PAW DFT in VASP 6.6.1, in the meta-GGA r²SCAN, was to relax the defect in a supercell, of 64 sites with a 2×2×2 k-mesh, and find its modes by finite displacements. The form and spin that it starts from were the lowest at this charge in HSE06, in a search of many sites, shapes and spins in our DFT code, on an earlier build, in which this charge is stable for some Fermi levels. That leaves out states whose carrier spreads into the host's bands. Such a search misses a lower form in about 4% of cases.", "no_result_in_r²SCAN_in_that_cell": "Its highest filled level and its lowest empty one nearly coincide. So it has no wavenumbers here, which doesn't show that the real defect lacks local modes.", "run_times": ["r²SCAN relaxation, force constants and local modes, in VASP, with no result: 3,868 s on 32 vCPUs (Intel Xeon)."]}